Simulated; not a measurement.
{"series": "Adsorption of compounds of W on bare monoclinic ZrO₂(-111)", "what_changes": "the ligands", "about": "These values are gathered from the members' own records, and the series may have further members that aren't given here. A pair of members is compared in the methods that have both. The methods disagree on it if two put it in opposite orders, each by more than any stated margin, and it's otherwise too close to tell if one is within that margin. Signs are counted likewise. A percentage is null where the mean size is within the margin. Agreement between methods doesn't show that they're right.", "quantities": [{"quantity": "adsorption energy, in eV", "methods_and_checks": ["Plane-wave PAW DFT, with one adsorbate in a periodic slab's cell. A learned potential proposed the poses, r²SCAN+rVV10 relaxed the best, and the other functionals took its lowest structure, which they relaxed again on metals and left as it was elsewhere, so another form may be lower in them. Each value is for the lowest structure found in which the adsorbate stays whole, counted from the clean slab and the free adsorbate, and is negative for binding. A member that reacted in every start, or in effect in its lowest structure, is missing. Reactions weren't searched for and no barrier was calculated, so a member with no remark on a lower product may be only metastable too. Members can also differ in their cell, as each one's coverage shows, and unlike surfaces in their slab's thickness and in how fully they're ended."], "members": [{"member": "WOCl4", "note": "0.8 per nm²; W bonded to the surface's O at 1.85 Å, with 1 W–Cl bond much stretched; its class is unchecked against measurements; its own record has a doubt", "r²SCAN+rVV10": -3.13, "rev-vdW-DF2": -2.67, "RPBE-D3": -2.49, "HSE06-D3": -3.43, "ωB97M-V": -3.34}, {"member": "WCl5", "note": "0.8 per nm²; W bonded to the surface's O at 1.81 Å; the search also met a lower product of a reaction, at -3.97 eV in r²SCAN+rVV10; its class is unchecked against measurements", "r²SCAN+rVV10": -3.68, "rev-vdW-DF2": -3.15, "RPBE-D3": -2.91, "HSE06-D3": -3.99, "ωB97M-V": -3.96}, {"member": "WF6", "note": "0.8 per nm²; W bonded to the surface's O at 1.86 Å; the search also met a lower product of a reaction, at -2.79 eV in r²SCAN+rVV10; its class is unchecked against measurements", "r²SCAN+rVV10": -2.63, "rev-vdW-DF2": -2.03, "RPBE-D3": -1.51, "HSE06-D3": -2.67, "ωB97M-V": -2.69}, {"member": "WCl6", "note": "0.8 per nm²; W bonded to the surface's O at 1.84 Å, with 1 Zr–O bond of the slab opened; the search also met a lower product of a reaction, at -3.48 eV in r²SCAN+rVV10; its class is unchecked against measurements", "r²SCAN+rVV10": -1.76, "rev-vdW-DF2": -1.36, "RPBE-D3": -1.06, "HSE06-D3": -2.31, "ωB97M-V": -2.18}, {"member": "W(CO)6", "note": "0.8 per nm²; O bonded to the surface's Zr at 2.20 Å; its class is unchecked against measurements", "r²SCAN+rVV10": -1.47, "rev-vdW-DF2": -1.04, "RPBE-D3": -0.57, "HSE06-D3": -1.65, "ωB97M-V": -1.39}], "agreement": {"margin": 0.05, "all methods": {"on_each_member's_sign": {"agree": 5, "disagree": 0}, "on_each_pair's_order": {"agree": 10, "disagree": 0}}, "rev-vdW-DF2 against r²SCAN+rVV10": {"on_each_member's_sign": {"agree": 5, "disagree": 0}, "on_each_pair's_order": {"agree": 10, "disagree": 0}, "mean_difference": 0.484, "mean_absolute_difference_as_percent_of_the_mean_size": 19.1, "mean_absolute_difference_in_changes_between_members_as_percent_of_their_mean_size": 8.6}, "RPBE-D3 against r²SCAN+rVV10": {"on_each_member's_sign": {"agree": 5, "disagree": 0}, "on_each_pair's_order": {"agree": 10, "disagree": 0}, "mean_difference": 0.826, "mean_absolute_difference_as_percent_of_the_mean_size": 32.6, "mean_absolute_difference_in_changes_between_members_as_percent_of_their_mean_size": 20.0}, "HSE06-D3 against r²SCAN+rVV10": {"on_each_member's_sign": {"agree": 5, "disagree": 0}, "on_each_pair's_order": {"agree": 10, "disagree": 0}, "mean_difference": -0.276, "mean_absolute_difference_as_percent_of_the_mean_size": 10.9, "mean_absolute_difference_in_changes_between_members_as_percent_of_their_mean_size": 19.9}, "ωB97M-V against r²SCAN+rVV10": {"on_each_member's_sign": {"agree": 5, "disagree": 0}, "on_each_pair's_order": {"agree": 10, "disagree": 0}, "mean_difference": -0.178, "mean_absolute_difference_as_percent_of_the_mean_size": 8.3, "mean_absolute_difference_in_changes_between_members_as_percent_of_their_mean_size": 21.1}}}]}